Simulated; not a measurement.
{"formula": "Cd2SiAs4", "space_group": "Pnma", "property": "band gap", "method": {"name": "HSE06, without phonons or spin–orbit coupling, but for the values that name the coupling", "program": "dft"}, "notes": ["HSE06's band edges were sought on its k-mesh, at points where the ground state's bands lie at or near their edges, and where its own levels pointed to a narrower gap. So a place that symmetry doesn't fix is usually taken from those bands, and is only rough.", "Coordinates of k are in the reciprocal axes of the conventional cell."], "values": {"band_gap_eV": 0.77, "gap_type": "indirect", "valence_top_at": "Γ", "conduction_bottom_at": "near k = (0.29, 0, 0.47)", "least_direct_gap_eV": 1.15, "least_direct_gap_at": "near k = (0, 0, 0.28)", "band_gap_with_spin_orbit_eV": 0.77}, "structure": {"cell": {"a": 7.279, "b": 7.362, "c": 12.652}, "sites": [["Cd", "8d", 0.0986, 0.0158, 0.13], ["Si", "4c", 0.4187, 0.25, 0.9195], ["As", "4c", 0.1049, 0.25, 0.9625], ["As", "4c", 0.1099, 0.25, 0.4264], ["As", "8d", 0.0389, -0.005, 0.673]], "relaxed_in": "r²SCAN", "starting_structure": "a guess, made by putting other elements into another crystal's structure, and relaxing or resizing it with learned potentials"}, "ground_state": {"method": "r²SCAN", "program": "dft", "energy_above_hull_meV_per_atom": 6, "band_gap_eV": 0.51, "magnetic_order": "none"}, "notes_on_the_results": {"notes": ["Spin–orbit coupling doesn't change the gap in r²SCAN on this structure, and so is taken not to change HSE06's."], "on_the_method": {"known_error": "In our tests on 27 semiconductors to which it gave under 1 eV, HSE06 missed the measured gap by 0.2 eV on average."}}, "run_times": {"this_property": ["HSE06 single point with band energies (28 atoms, 24 k-points, bands at 4 k-points): 85 s on 32 vCPUs (AMD EPYC).", "r²SCAN+SOC single point with band energies (28 atoms, 24 k-points, with a search for the band edges over many further k-points): 56 s on 16 vCPUs (AMD EPYC).", "Together these used 60 vCPU-minutes.", "Of these, the runs added for a study of the band edges with spin–orbit coupling (methods run: r²SCAN+SOC) used 15 vCPU-minutes.", "A calculation may also rest on runs that weren't added for it."]}}